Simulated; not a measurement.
{"material": "Pnma CaMnO₃(010) on Cmcm Ca₃VN₃(100)", "family": "junctions of semiconductors and insulators", "design": {"substrate": "Ca3VN3", "film": "CaMnO3", "fit": 1}, "method": "One abrupt interface between two stoichiometric slabs in vacuum, at 0 K, with the film strained to the substrate. Indices are on the axes of each space group's standard setting. Each crystal was relaxed beforehand in r²SCAN+rVV10 in VASP. The learned potential PET-MAD ranked its faces and endings, and with D3 chose the arrangement, and but for magnetic metals and some other magnets set the film's thinning and inner displacements and each slab's far face, which DFT holds as they are. r²SCAN+rVV10 in our DFT code (PAW, 480 eV, dipole correction) relaxed up to 6 Å on each side of the interface, and the same atoms of each slab alone, for up to three pairs of endings. The values are those of the pair with the highest work of separation less the cost of its two cuts, which is the potential's less what the bare slabs gain in DFT. Band edges are those of the unstrained bulk crystals in HSE06, plus any spin–orbit shift from r²SCAN in VASP, lined up by the atoms' potentials in each slab's middle, and followed to the interface along any field there.", "check_against_measurements": {"summary": "The valence offsets were compared with published measurements on 103 pairs, whatever face was measured, and the conduction offsets on 40, many of them derived from measured gaps. They were 0.91 and 0.93 eV off (root mean square). Half of the valence offsets were within 0.38 eV, but 19 missed by over 1 eV, and the worst by 3.9 eV. Sorted afterwards, those with a face that is said to be made neutral by a partly filled plane, or with a warning of a field, did no better than predicting no change, and those with a gap of over 6 eV were about 1.2 eV off. The work and the dipole are unchecked. About a fifth of the library was added after this comparison: most of its magnets, ordered alloys and semimetals, every crystal of over 24 atoms, and those with Pr, Nd or a noble gas.", "properties": {"valence offset": {"bar": "missed, with a mean error in a change of 0.92 eV, against a bar of 0.35 and 1.76 for predicting no change", "least_change_taken_as_resolved": "0.95 eV"}, "conduction offset": {"bar": "missed, with a mean error in a change of 0.70 eV, against a bar of 0.35 and 1.42 for predicting no change", "least_change_taken_as_resolved": "0.95 eV"}}}, "warnings": ["Real CaMnO₃ has another antiferromagnetic order than this one.", "HSE06 can miss a magnet's gap by over 1 eV. It makes those of iron(III)'s and chromium(III)'s oxides too wide, and those of manganese(II)'s compounds too narrow.", "Nothing tests how far the two crystals would react in time, or whether this interface could be grown. Other faces, endings or oxygen contents can give very different values."], "caution": "Some of these results are doubtful; see the notes after them.", "substrate": {"formula": "Ca3VN3", "space_group": "Cmcm", "lattice_lengths_A": [8.495, 10.317, 5.046], "face": "(100)", "cells_in_the_ending": 1, "outer_planes_before_relaxing": "Ca₂N₂, Ca₂V₂N₂ at 1.8 Å", "on_the_relaxed_bare_face": "each element's outermost atom lies at a depth of 0.0 Å for Ca, 0.3 Å for N and 1.8 Å for V", "hse06_gap_eV": 1.91, "r2scan_rvv10_gap_without_spin_orbit_coupling_eV": 1.05, "spin_orbit_coupling_included": false, "bare_ionisation_energy_eV": 2.72, "bare_electron_affinity_eV": 0.81}, "film": {"formula": "CaMnO3", "space_group": "Pnma", "lattice_lengths_A": [5.281, 7.41, 5.243], "face": "(010)", "cells_in_the_ending": 1, "outer_planes_before_relaxing": "Mn₂O₂, O₂ at 0.5 Å, Ca₂O₂ at 2.1 Å", "on_the_relaxed_bare_face": "each element's outermost atom lies at a depth of 0.0 Å for O, 0.3 Å for Mn and 2.0 Å for Ca", "space_group_note": "The group is that without the spins. The cell was relaxed in a magnetic order of lower symmetry.", "note": "The lattice lengths are the unstrained crystal's, and the bare levels the strained film's.", "hse06_gap_eV": 1.91, "r2scan_rvv10_gap_without_spin_orbit_coupling_eV": 1.12, "spin_orbit_coupling_included": false, "bare_ionisation_energy_eV": 8.42, "bare_electron_affinity_eV": 6.51}, "fit": "2 cells of CaMnO₃(010) on 1 of Ca₃VN₃(100), with [001] along [001], in 52.1 Å² and 204 atoms; the film is strained by −2.3% and −3.8% in the plane and +2.9% along its normal", "values": {"valence_offset_eV": -1.58, "conduction_offset_eV": -1.58, "work_of_separation_J_per_m2": 2.72, "shortest_distance_across_A": 1.95, "interface_dipole_eV": 4.13, "alignment": "staggered (type II), with the lower conduction edge in CaMnO₃ and the higher valence edge in Ca₃VN₃"}, "standard_errors": {"valence_offset_eV": 0.2, "conduction_offset_eV": 0.2, "interface_dipole_eV": 0.2}, "definitions": {"valence_offset_eV": "The film's valence edge less the substrate's.", "conduction_offset_eV": "The film's conduction edge less the substrate's.", "work_of_separation_J_per_m2": "The energy to part the interface into two relaxed slabs, with the film still strained.", "shortest_distance_across_A": "The shortest distance between an atom of the substrate and one of the film.", "interface_dipole_eV": "How far joining raises the film's levels against the substrate's, from where a common vacuum level puts them.", "standard_errors": "Rough allowances for tied endings, a field in a slab, charge in r²SCAN's bands or a semimetal's gap on the k-mesh. They aren't statistical, and leave out the method's own error."}, "search": ["the learned potential PET-MAD, with D3's dispersion, relaxed 32 placings of 2 pairs of endings, and has a work of separation of 2.13 J/m² for this one", "Ca₃VN₃ ends, before relaxing and in one cell of its face, in Ca₂N₂, Ca₂V₂N₂ at 1.8 Å", "CaMnO₃ ends, before relaxing and in one cell of its face, in Mn₂O₂, O₂ at 0.5 Å, Ca₂O₂ at 2.1 Å", "the potential has no spin, and was given Ge in place of Mn"], "other_endings": ["in the same DFT with CaMnO₃ ending in Ca₂O₂, Mn₂O₂ at 1.7 Å, O₂ at 2.1 Å, which ranks 1.64 J/m² behind: valence offset −1.92 eV, conduction offset −1.92 eV, dipole +0.04 eV and work of separation 1.12 J/m², with a bare ionisation energy of 4.67 eV for CaMnO₃ and O–Ca nearest across (its joined cell's furthest atom, of Ca, moved 0.28 Å; less sure, for a field in a slab, charge in r²SCAN's own bands and states deep in a bare slab's gap)"], "bonding": "shortest distance across 1.95 Å (Mn–N, the film's atom first); contacts within 1.17 times their covalent radii and 0.7 Å of both atoms' shortest: Mn–N 3.8 per nm² at 1.95–2.00 Å, O–Ca 17.3 per nm² at 2.17–2.68 Å, Mn–Ca 1.9 per nm² at 2.95 Å", "magnetism": ["bulk CaMnO₃ is antiferromagnetic, with 2.7 µB on Mn, which came lowest from 4 collinear starts in VASP's r²SCAN before it was relaxed, by 2 meV for each magnetic atom; longer and non-collinear orders weren't tried, and the real crystal's may differ", "in our DFT code's spheres, which differ from VASP's, its magnetic atoms nearest the interface have 2.4 to 3.0 µB on Mn, against 2.4 µB on Mn at the bare face; inside the slab they have 2.4 µB on Mn", "CaMnO₃'s cells are counted as magnetic ones, and its slab's moments needn't cancel", "with spins started as in the bulk, the joined cell has 1.2 µB, and its parts 0.0"], "moments_of_the_structures_atoms_bohr_magnetons": [0.0, 0.0, 0.0, 0.0, 0.0, -0.0, -0.0, -0.0, 0.0, 0.0, -0.0, 0.0, 0.0, 0.0, -0.0, 0.0, 0.0, 0.0, 0.0, 0.0, 0.0, -0.0, -0.0, 0.0, 0.0, 0.0, -0.0, -0.0, 0.0, 0.0, -0.0, -0.0, -0.0, -0.0, 0.0, -0.0, -0.0, 0.0, -0.0, -0.0, -0.0, -0.0, 0.0, -0.0, -0.0, 0.0, 0.0, -0.0, -0.0, -0.0, -0.0, -0.0, 0.0, -0.0, -0.0, 0.0, -0.0, -0.0, -0.01, -0.0, 0.0, -0.0, 0.0, 0.08, -0.0, -0.01, 0.0, -0.01, -0.0, -0.0, -0.0, 0.0, -0.03, 0.03, 0.01, 0.0, -0.27, 0.31, 0.02, -0.04, -0.01, -0.06, 0.01, 0.0, -0.0, -0.0, -0.02, -0.02, -0.07, -0.07, -2.4, -2.4, -0.06, -0.06, 0.0, 0.0, -0.01, -0.01, 0.07, 0.07, 2.38, 2.38, 0.08, 0.07, -0.0, -0.0, 0.0, 0.0, -0.07, -0.08, -2.38, -2.38, -0.08, -0.07, 0.0, -0.0, 0.0, 0.0, 0.07, 0.07, 2.38, 2.38, 0.08, 0.07, -0.0, 0.0, -0.01, -0.01, -0.07, -0.07, -2.39, -2.41, -0.07, -0.07, 0.0, -0.0, -0.01, 0.03, 0.05, 0.12, 2.45, 2.37, 0.06, 0.07, -0.0, -0.0, -0.02, -0.02, -0.07, -0.07, -2.4, -2.4, -0.06, -0.06, 0.0, 0.0, -0.01, -0.01, 0.07, 0.07, 2.38, 2.38, 0.08, 0.07, -0.0, -0.0, 0.0, 0.0, -0.08, -0.08, -2.38, -2.38, -0.08, -0.07, -0.0, 0.0, -0.0, 0.0, 0.07, 0.08, 2.39, 2.39, 0.08, 0.07, 0.0, -0.0, -0.01, -0.01, -0.09, -0.08, -2.34, -2.33, -0.06, -0.07, -0.0, -0.0, 0.06, 0.0, 0.07, 0.07, 2.97, 2.39, 0.04, 0.04], "structure": {"cell_A": [[5.046, 0.0, 0.0], [0.0, 10.317, 0.0], [0.0, 0.0, 61.44]], "symbols": "Ca Ca N N Ca Ca V V N N N N Ca Ca Ca Ca N N Ca Ca V V N N N N Ca Ca Ca Ca N N Ca Ca V V N N N N Ca Ca Ca Ca N N Ca Ca V V N N N N Ca Ca Ca Ca N N Ca Ca V V N N N N Ca Ca Ca Ca N N Ca Ca V V N N N N Ca Ca Ca Ca O O O O Mn Mn O O Ca Ca O O O O Mn Mn O O Ca Ca O O O O Mn Mn O O Ca Ca O O O O Mn Mn O O Ca Ca O O O O Mn Mn O O Ca Ca O O O O Mn Mn O O Ca Ca O O O O Mn Mn O O Ca Ca O O O O Mn Mn O O Ca Ca O O O O Mn Mn O O Ca Ca O O O O Mn Mn O O Ca Ca O O O O Mn Mn O O Ca Ca O O O O Mn Mn O O", "substrate_atoms": 84, "positions_from_the_learned_potential_A": [[3.78, 1.05, 6.87], [1.25, 9.26, 6.87], [3.77, 9.15, 7.16], [1.25, 1.17, 7.15], [1.26, 6.21, 8.77], [3.78, 4.1, 8.78], [1.26, 2.07, 8.69], [3.78, 8.24, 8.69], [1.25, 3.87, 8.78], [3.77, 6.44, 8.77], [1.26, 1.3, 10.33], [3.78, 9.01, 10.33], [1.26, 9.14, 10.49], [3.78, 1.16, 10.49], [3.78, 6.37, 11.14], [1.26, 3.95, 11.14], [3.78, 3.89, 11.28], [1.25, 6.43, 11.28], [1.26, 1.12, 12.91], [3.78, 9.2, 12.91], [1.26, 7.19, 12.91], [3.78, 3.12, 12.91], [1.26, 9.01, 12.91], [3.78, 1.31, 12.91], [1.26, 6.44, 14.55], [3.78, 3.88, 14.55], [1.26, 3.97, 14.72], [3.78, 6.35, 14.72], [3.78, 1.19, 15.34], [1.26, 9.12, 15.34], [3.78, 9.03, 15.51], [1.26, 1.28, 15.51], [1.26, 6.28, 17.16], [3.78, 4.04, 17.16], [1.26, 2.03, 17.16], [3.78, 8.28, 17.16], [1.26, 3.85, 17.16], [3.78, 6.47, 17.16], [1.26, 1.28, 18.8], [3.78, 9.03, 18.8], [1.26, 9.12, 18.97], [3.78, 1.19, 18.97], [3.78, 6.35, 19.59], [1.26, 3.97, 19.59], [3.78, 3.88, 19.76], [1.26, 6.44, 19.76], [1.26, 1.12, 21.4], [3.78, 9.2, 21.4], [1.26, 7.19, 21.4], [3.78, 3.12, 21.4], [1.26, 9.01, 21.4], [3.78, 1.31, 21.4], [1.26, 6.44, 23.05], [3.78, 3.88, 23.05], [1.26, 3.97, 23.22], [3.78, 6.35, 23.22], [3.78, 1.19, 23.84], [1.26, 9.12, 23.84], [3.78, 9.03, 24.01], [1.26, 1.28, 24.01], [1.26, 6.28, 25.65], [3.78, 4.04, 25.65], [1.26, 2.03, 25.65], [3.78, 8.28, 25.65], [1.26, 3.85, 25.65], [3.78, 6.47, 25.65], [1.27, 1.21, 27.25], [3.79, 9.01, 27.25], [1.27, 9.06, 27.55], [3.81, 1.05, 27.39], [3.77, 6.51, 28.13], [1.24, 4.1, 28.08], [3.75, 3.96, 28.25], [1.25, 6.57, 28.33], [1.32, 1.09, 29.64], [3.96, 9.54, 30.66], [1.22, 7.29, 29.99], [3.73, 3.07, 29.81], [1.26, 9.07, 29.98], [3.85, 1.31, 29.7], [1.14, 6.28, 31.48], [3.43, 3.8, 31.42], [1.02, 3.93, 31.75], [3.56, 6.19, 31.81], [3.47, 1.25, 54.46], [0.98, 3.82, 54.46], [3.34, 3.65, 54.57], [1.11, 6.23, 54.57], [4.48, 5.23, 52.8], [5.02, 2.65, 52.8], [3.49, 3.68, 52.67], [0.96, 6.26, 52.67], [2.49, 2.12, 52.47], [1.96, 4.7, 52.47], [3.45, 6.08, 50.72], [1.0, 3.5, 50.72], [3.74, 3.72, 50.72], [0.71, 1.14, 50.72], [1.99, 4.75, 49.05], [2.45, 2.17, 49.06], [0.96, 6.26, 48.81], [3.48, 3.68, 48.81], [4.97, 2.6, 48.57], [4.52, 5.18, 48.57], [3.53, 1.26, 46.9], [0.91, 3.84, 46.9], [3.19, 3.62, 46.9], [1.25, 6.2, 46.9], [4.52, 5.18, 45.24], [4.97, 2.6, 45.24], [3.48, 3.68, 45.0], [0.96, 6.26, 45.0], [2.45, 2.17, 44.75], [1.99, 4.75, 44.76], [3.44, 6.09, 43.09], [1.01, 3.51, 43.09], [3.78, 3.74, 43.09], [0.67, 1.16, 43.09], [1.99, 4.75, 41.43], [2.45, 2.17, 41.43], [0.96, 6.26, 41.19], [3.48, 3.68, 41.19], [4.97, 2.6, 40.94], [4.52, 5.18, 40.94], [3.53, 1.26, 39.28], [0.91, 3.84, 39.28], [3.19, 3.62, 39.28], [1.25, 6.2, 39.28], [4.51, 5.2, 37.53], [4.97, 2.6, 37.57], [3.47, 3.66, 37.36], [0.98, 6.25, 37.35], [2.42, 2.14, 37.17], [1.98, 4.73, 37.1], [3.44, 5.95, 35.4], [0.97, 3.58, 35.34], [3.69, 3.56, 35.42], [0.67, 1.08, 35.43], [2.12, 4.78, 33.67], [2.38, 2.08, 33.57], [0.98, 6.35, 33.42], [3.5, 3.53, 33.32], [5.04, 2.53, 33.28], [4.65, 5.09, 33.45], [3.47, 6.4, 54.46], [0.98, 8.98, 54.46], [3.34, 8.81, 54.57], [1.11, 1.07, 54.57], [4.48, 0.07, 52.8], [5.02, 7.81, 52.8], [3.49, 8.84, 52.67], [0.96, 1.1, 52.67], [2.49, 7.28, 52.47], [1.96, 9.86, 52.47], [3.45, 0.93, 50.72], [1.0, 8.66, 50.72], [3.74, 8.88, 50.72], [0.71, 6.29, 50.72], [1.99, 9.91, 49.05], [2.45, 7.33, 49.06], [0.96, 1.1, 48.81], [3.48, 8.84, 48.81], [4.97, 7.76, 48.57], [4.52, 0.02, 48.57], [3.53, 6.42, 46.9], [0.91, 9.0, 46.9], [3.19, 8.78, 46.9], [1.25, 1.04, 46.9], [4.52, 0.02, 45.24], [4.97, 7.76, 45.24], [3.48, 8.84, 45.0], [0.96, 1.1, 45.0], [2.45, 7.33, 44.75], [1.99, 9.91, 44.76], [3.44, 0.93, 43.09], [1.01, 8.67, 43.09], [3.78, 8.89, 43.09], [0.67, 6.31, 43.09], [1.99, 9.91, 41.43], [2.45, 7.33, 41.43], [0.96, 1.1, 41.19], [3.48, 8.84, 41.19], [4.97, 7.76, 40.94], [4.52, 0.02, 40.94], [3.53, 6.42, 39.28], [0.91, 9.0, 39.28], [3.19, 8.78, 39.28], [1.25, 1.04, 39.28], [4.51, 0.04, 37.61], [5.0, 7.79, 37.57], [3.49, 8.84, 37.42], [0.96, 1.09, 37.42], [2.49, 7.32, 37.08], [2.0, 9.89, 37.13], [3.4, 1.07, 35.47], [1.06, 8.63, 35.49], [3.84, 9.02, 35.47], [0.71, 6.33, 35.41], [1.99, 9.85, 33.7], [2.49, 7.37, 33.75], [0.89, 0.98, 33.63], [3.55, 8.89, 33.72], [4.87, 7.8, 33.17], [4.47, 0.01, 32.97]], "relaxed_positions_A": [[3.78, 1.05, 6.87], [1.25, 9.26, 6.87], [3.77, 9.15, 7.16], [1.25, 1.17, 7.15], [1.26, 6.21, 8.77], [3.78, 4.1, 8.78], [1.26, 2.07, 8.69], [3.78, 8.24, 8.69], [1.25, 3.87, 8.78], [3.77, 6.44, 8.77], [1.26, 1.3, 10.33], [3.78, 9.01, 10.33], [1.26, 9.14, 10.49], [3.78, 1.16, 10.49], [3.78, 6.37, 11.14], [1.26, 3.95, 11.14], [3.78, 3.89, 11.28], [1.25, 6.43, 11.28], [1.26, 1.12, 12.91], [3.78, 9.2, 12.91], [1.26, 7.19, 12.91], [3.78, 3.12, 12.91], [1.26, 9.01, 12.91], [3.78, 1.31, 12.91], [1.26, 6.44, 14.55], [3.78, 3.88, 14.55], [1.26, 3.97, 14.72], [3.78, 6.35, 14.72], [3.78, 1.19, 15.34], [1.26, 9.12, 15.34], [3.78, 9.03, 15.51], [1.26, 1.28, 15.51], [1.26, 6.28, 17.16], [3.78, 4.04, 17.16], [1.26, 2.03, 17.16], [3.78, 8.28, 17.16], [1.26, 3.85, 17.16], [3.78, 6.47, 17.16], [1.26, 1.28, 18.8], [3.78, 9.03, 18.8], [1.26, 9.12, 18.97], [3.78, 1.19, 18.97], [3.78, 6.35, 19.59], [1.26, 3.97, 19.59], [3.78, 3.88, 19.76], [1.26, 6.44, 19.76], [1.26, 1.12, 21.4], [3.78, 9.2, 21.4], [1.26, 7.19, 21.4], [3.78, 3.12, 21.4], [1.26, 9.01, 21.4], [3.78, 1.31, 21.4], [1.26, 6.44, 23.05], [3.78, 3.88, 23.05], [1.26, 3.97, 23.22], [3.78, 6.35, 23.22], [3.78, 1.19, 23.84], [1.26, 9.12, 23.84], [3.78, 9.03, 24.01], [1.26, 1.28, 24.01], [1.26, 6.28, 25.65], [3.78, 4.04, 25.65], [1.26, 2.03, 25.65], [3.78, 8.28, 25.65], [1.26, 3.85, 25.65], [3.78, 6.47, 25.65], [1.3, 1.26, 27.28], [3.8, 9.02, 27.24], [1.28, 9.08, 27.54], [3.83, 1.08, 27.44], [3.77, 6.52, 28.13], [1.25, 4.07, 28.09], [3.76, 3.95, 28.28], [1.25, 6.56, 28.31], [1.37, 1.06, 29.75], [4.06, 9.55, 30.87], [1.22, 7.29, 29.97], [3.74, 3.09, 29.87], [1.28, 9.06, 29.97], [3.92, 1.34, 29.78], [1.07, 6.31, 31.46], [3.42, 3.88, 31.44], [0.99, 3.94, 31.9], [3.47, 6.26, 31.92], [3.43, 1.36, 54.37], [0.93, 3.94, 54.37], [3.3, 3.76, 54.49], [1.07, 6.34, 54.48], [4.44, 5.35, 52.72], [4.97, 2.77, 52.71], [3.45, 3.79, 52.59], [0.91, 6.37, 52.59], [2.45, 2.24, 52.38], [1.91, 4.81, 52.38], [3.4, 6.2, 50.63], [0.96, 3.62, 50.63], [3.7, 3.83, 50.64], [0.66, 1.25, 50.64], [1.95, 4.87, 48.97], [2.41, 2.29, 48.97], [0.92, 6.37, 48.72], [3.44, 3.79, 48.72], [4.93, 2.72, 48.48], [4.47, 5.3, 48.48], [3.49, 1.38, 46.82], [0.87, 3.96, 46.82], [3.15, 3.73, 46.82], [1.21, 6.31, 46.82], [4.47, 5.3, 45.16], [4.93, 2.72, 45.16], [3.44, 3.79, 44.91], [0.92, 6.37, 44.91], [2.41, 2.29, 44.67], [1.95, 4.87, 44.67], [3.39, 6.21, 43.01], [0.97, 3.63, 43.01], [3.73, 3.85, 43.01], [0.63, 1.27, 43.01], [1.95, 4.87, 41.34], [2.41, 2.29, 41.35], [0.92, 6.37, 41.1], [3.44, 3.79, 41.1], [4.93, 2.72, 40.86], [4.47, 5.3, 40.86], [3.49, 1.38, 39.2], [0.87, 3.96, 39.2], [3.15, 3.73, 39.2], [1.21, 6.31, 39.2], [4.43, 5.31, 37.48], [4.97, 2.74, 37.51], [3.43, 3.74, 37.29], [0.91, 6.36, 37.28], [2.45, 2.19, 37.13], [1.91, 4.8, 37.03], [3.37, 6.02, 35.41], [0.93, 3.58, 35.34], [3.64, 3.64, 35.4], [0.67, 1.18, 35.46], [2.04, 4.89, 33.65], [2.33, 2.23, 33.46], [0.91, 6.42, 33.45], [3.46, 3.63, 33.37], [4.95, 2.63, 33.31], [4.58, 5.18, 33.45], [3.43, 6.52, 54.37], [0.93, 9.1, 54.37], [3.3, 8.92, 54.49], [1.07, 1.19, 54.48], [4.44, 0.19, 52.72], [4.97, 7.93, 52.71], [3.45, 8.95, 52.59], [0.91, 1.21, 52.59], [2.45, 7.39, 52.38], [1.91, 9.97, 52.38], [3.4, 1.04, 50.63], [0.96, 8.78, 50.63], [3.7, 8.99, 50.64], [0.66, 6.41, 50.64], [1.95, 10.02, 48.97], [2.41, 7.45, 48.97], [0.92, 1.21, 48.72], [3.44, 8.95, 48.72], [4.93, 7.88, 48.48], [4.47, 0.14, 48.48], [3.49, 6.54, 46.82], [0.87, 9.11, 46.82], [3.15, 8.89, 46.82], [1.21, 1.16, 46.82], [4.47, 0.14, 45.16], [4.93, 7.87, 45.16], [3.44, 8.95, 44.91], [0.92, 1.21, 44.91], [2.41, 7.45, 44.67], [1.95, 10.02, 44.67], [3.39, 1.05, 43.01], [0.97, 8.79, 43.01], [3.73, 9.01, 43.01], [0.63, 6.43, 43.01], [1.95, 10.02, 41.34], [2.41, 7.45, 41.35], [0.92, 1.21, 41.1], [3.44, 8.95, 41.1], [4.93, 7.88, 40.86], [4.47, 0.14, 40.86], [3.49, 6.54, 39.2], [0.87, 9.11, 39.2], [3.15, 8.89, 39.2], [1.21, 1.16, 39.2], [4.44, 0.16, 37.55], [4.97, 7.91, 37.53], [3.44, 8.95, 37.35], [0.91, 1.18, 37.3], [2.45, 7.4, 37.03], [1.92, 9.95, 37.11], [3.37, 1.16, 35.35], [1.01, 8.75, 35.44], [3.79, 9.11, 35.42], [0.61, 6.46, 35.4], [1.9, 9.87, 33.57], [2.45, 7.4, 33.74], [0.84, 1.04, 33.46], [3.45, 8.95, 33.69], [4.81, 7.86, 33.07], [4.37, 0.06, 32.97]], "largest_force_eV_per_A": 0.056}, "notes_on_the_results": {"warnings": ["Alone, the slab of CaMnO₃ has states deep in its gap, as a face that isn't fully reconstructed does. Its bare levels, the dipole and the work may therefore be far from a real surface's, and so may the line-up where the crystals hardly bond.", "In r²SCAN's narrower gaps the two crystals' bands overlap, so charge that passes between them may make the offsets too small."]}, "run_times": ["structure search with the learned potential PET-MAD and D3 (204 atoms): 504 s on 16 vCPUs (AMD EPYC).", "r²SCAN+rVV10 potentials and edges of a bulk crystal in our DFT code, 2 runs (14 to 20 atoms): 5 to 11 s each on 16 vCPUs (AMD EPYC).", "HSE06 band edges of a bulk crystal in our DFT code, 2 runs (14 to 20 atoms): 10 to 27 s each on 16 vCPUs (AMD EPYC).", "r²SCAN+rVV10 relaxation of a slab in our DFT code, 2 runs (204 atoms): 2,341 to 2,966 s each on 60 vCPUs (AMD EPYC, Intel Xeon).", "r²SCAN+rVV10 single point of a slab in our DFT code, 2 runs (204 atoms): 352 to 655 s each on 60 vCPUs (AMD EPYC, Intel Xeon).", "r²SCAN+rVV10 relaxation of a slab in our DFT code, 3 runs (84 to 120 atoms): 119 to 452 s each on 16 vCPUs (AMD EPYC).", "r²SCAN+rVV10 single point of a slab in our DFT code, 3 runs (84 to 120 atoms): 35 to 121 s each on 16 vCPUs (AMD EPYC)."]}